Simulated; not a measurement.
{"formula": "Sr2InReN4", "space_group": "P-1", "property": "Bader charges", "method": {"name": "r²SCAN, with Bader's analysis of the density", "program": "our DFT code", "known_error": "In our tests on over 100 crystals, our DFT code's and VASP's mean charges of an element differed by 0.01 e in the median, and by about 0.3 e at most, in perchlorates, where our DFT code's match a calculation with all the electrons."}, "notes": ["Sites are numbered by element in the order of the structure's list, and are given only where an element's atoms differ by 0.05 e or more.", "A Bader charge is not an oxidation state: in a salt it's usually smaller, and in an alloy it also counts how the atoms share the space.", "Our own script averages the atoms' charges, and gives any maximum of the density on a bond between two like atoms of a non-metal or metalloid to those atoms.", "The values leave out spin–orbit coupling.", "The remaining notes are on the crystal's structure and ground state.", "The gap in r²SCAN is typically 20 to 30% too narrow, by our tests."], "structure": {"cell": {"a": 5.744, "b": 6.172, "c": 8.278, "alpha": 87.12, "beta": 85.4, "gamma": 89.6}, "sites": [["Sr", "2i", 0.2055, 0.226, 0.0237], ["Sr", "2i", 0.2258, 0.2116, 0.5356], ["In", "2i", 0.2869, 0.6882, 0.225], ["Re", "2i", 0.2603, 0.7138, 0.705], ["N", "2i", 0.0801, 0.4791, 0.773], ["N", "2i", 0.1517, 0.9475, 0.8059], ["N", "2i", 0.2462, 0.7833, 0.4877], ["N", "2i", 0.4356, 0.3412, 0.2618]], "relaxed_in": "r²SCAN", "starting_structure": "a guess, made by putting other elements into another crystal's structure, and relaxing or resizing it with learned potentials"}, "values": {"mean_charges_e": {"Sr": 1.54, "In": 0.59, "Re": 2.21, "N": -1.47}, "charges_of_unlike_sites_e": {"N1": -1.49, "N2": -1.42, "N3": -1.51, "N4": -1.47}, "mean_basin_volumes_Å3": {"Sr": 18.3, "In": 27.4, "Re": 13.0, "N": 17.3}}, "ground_state": {"method": "r²SCAN", "program": "our DFT code", "energy_above_hull_meV_per_atom": 0, "magnetic_order": "none"}, "run_times": {"this_property": ["Our DFT code, r²SCAN single point with Bader charges (16 atoms, 140 k-points): 28 s on 16 vCPUs (Intel Xeon)."]}}